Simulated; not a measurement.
{"formula": "LaRhZnIn3", "space_group": "Pmma", "property": "Bader charges", "method": {"name": "r²SCAN, with Bader's analysis of the density", "program": "our DFT code", "known_error": "In our tests on over 100 crystals, our DFT code's and VASP's mean charges of an element differed by 0.01 e in the median, and by about 0.3 e at most, in perchlorates, where our DFT code's match a calculation with all the electrons."}, "notes": ["Sites are numbered by element in the order of the structure's list, and are given only where an element's atoms differ by 0.05 e or more.", "A Bader charge is not an oxidation state: in a salt it's usually smaller, and in an alloy it also counts how the atoms share the space.", "Our own script averages the atoms' charges, and gives any maximum of the density on a bond between two like atoms of a non-metal or metalloid to those atoms.", "Electrons between the atoms, as in an electride, count as an atom's unless the density has a maximum there."], "structure": {"cell": {"a": 8.143, "b": 4.358, "c": 7.446}, "sites": [["La", "2e", 0.25, 0, 0.3858], ["Rh", "2e", 0.25, 0, 0.8081], ["Zn", "2a", 0, 0, 0], ["In", "2f", 0.25, 0.5, 0.0527], ["In", "4j", 0.0594, 0.5, 0.6959]], "relaxed_in": "r²SCAN", "starting_structure": "a guess, made by putting other elements into another crystal's structure, and relaxing or resizing it with learned potentials"}, "values": {"mean_charges_e": {"La": 1.39, "Rh": -1.08, "Zn": 0.08, "In": -0.13}, "charges_of_unlike_sites_e": {"In1": -0.03, "In2": -0.18}, "mean_basin_volumes_Å3": {"La": 23.9, "Rh": 21.3, "Zn": 16.0, "In": 23.6}}, "ground_state": {"method": "r²SCAN", "program": "our DFT code", "energy_above_hull_meV_per_atom": 0, "magnetic_order": "none"}, "run_times": {"this_property": ["Our DFT code, r²SCAN single point with Bader charges (12 atoms, 350 k-points): 21 s on 16 vCPUs (AMD EPYC)."]}}